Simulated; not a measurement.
{"formula": "Ba2SrCu3F14", "space_group": "C2/c", "property": "pair of antisites", "of": {"defect": "Ba and Sr on each other's sites", "charge": 0}, "method": {"name": "r²SCAN supercell, relaxed in a fixed cell", "program": "dft", "known_error": "It wasn't checked against measurement; in our tests larger cells changed it by up to 0.52 eV, and may change it by more where the two atoms aren't neighbours or leave their sites."}, "notes": ["Two nearby atoms of unlike elements, from among Ba, Cu and Sr, were exchanged in an antiferromagnetic supercell of 160 atoms that repeats every 10.7 Å, and all atoms were relaxed in the fixed cell.", "Only the neutral defect was calculated, though in a crystal with a gap a charged one may cost less.", "An element's sites are numbered in the order in which the structure lists them.", "The remaining notes are on the crystal's structure and ground state.", "r²SCAN can choose the wrong magnetic order, or give one to a crystal that really has none."], "caution": "The crystal's structure or ground state is in some doubt; see the notes after the results.", "values": {"energy_to_exchange_two_nearby_atoms_eV": 0.8}, "structure": {"cell": {"a": 13.675, "b": 5.336, "c": 14.894, "beta": 92.94}, "sites": [["Ba", "8f", 0.1956, 0.4558, 0.1152], ["Sr", "4e", 0, 0.9269, 0.25], ["Cu", "4a", 0, 0, 0], ["Cu", "8f", 0.1189, 0.4815, 0.3784], ["F", "8f", 0.0118, 0.469, 0.6612], ["F", "8f", 0.067, 0.0473, 0.1108], ["F", "8f", 0.0789, 0.2961, 0.4804], ["F", "8f", 0.1121, 0.2167, 0.9476], ["F", "8f", 0.1381, 0.1935, 0.3056], ["F", "8f", 0.164, 0.317, 0.7819], ["F", "8f", 0.2468, 0.4533, 0.4286]], "relaxed_in": "r²SCAN", "starting_structure": "a guess, made by putting other elements into another crystal's structure, and relaxing or resizing it with learned potentials"}, "ground_state": {"method": "r²SCAN", "program": "dft", "energy_above_hull_meV_per_atom": 0, "magnetic_order": "antiferromagnetic"}, "notes_on_the_results": {"notes": ["The cheapest pair is Ba–Sr (4.53 Å), whose exchange takes 0.80 eV.", "The mean distance to the atoms that were nearest to each site goes from 2.85 to 2.79 Å with Sr on Ba's site (11 F, which end at 2.55 to 3.13 Å) and from 2.50 to 2.64 Å with Ba on Sr's site (8 F, which end at 2.52 to 2.80 Å). Those atoms are each site's nearest before the swap, and needn't be so afterwards.", "The crystal's gap in r²SCAN is 0.49 eV, and the swap leaves no level deep in it, and no free electrons or holes.", "A learned potential (PET-OMat) gave DFT its first guesses, and found no other low minimum by pushing the atoms around this pair, leaving aside any in which it goes back. Also relaxed: another Ba–Sr (4.53 Å), at the same energy; Ba–Sr (4.25 Å), 0.04 eV higher; another Ba–Sr (4.25 Å), 0.04 eV higher; Ba–Sr (4.44 Å), 0.04 eV higher; another Ba–Sr (4.44 Å), 0.04 eV higher; Cu1–Sr (3.74 Å) from its first guess, 0.78 eV higher; another Cu1–Sr (3.74 Å) from its first guess, 0.78 eV higher; Cu1–Sr (3.74 Å) from a pushed guess, 1.03 eV higher; another Cu1–Sr (3.74 Å) from a pushed guess, 1.04 eV higher; Ba–Cu2 (3.78 Å), 4.31 eV higher. The calculation didn't finish for another Ba–Cu2 (3.78 Å), which might be lower. Further pairs were relaxed only with that potential, which puts Cu2–Sr (3.41 Å), another Cu2–Sr (3.41 Å), Cu2–Sr (3.84 Å) and 17 more higher, though it can misrank them.", "The remaining notes are on the crystal's structure and ground state.", "The crystal's relaxation moved far from the starting structure.", "Without a U, the gap in r²SCAN of a compound with moments on an open d shell can be several times too narrow."]}, "run_times": {"this_property": ["Choice of a supercell: 1 s on 16 vCPUs (Intel Xeon).", "The learned potential PET-OMat, relaxations of a supercell with an antisite pair (160 atoms, 30 defect positions): 4.8 min on 16 vCPUs (Intel Xeon).", "r²SCAN relaxation in a fixed cell, 12 runs (160 atoms, 8 k-points, spin-polarised): from 4.3 min (5 steps) to 18 min (15 steps) on 16 vCPUs (AMD EPYC), summing to 83 min.", "r²SCAN single point, 14 runs (spin-polarised): from 61 s (80 atoms, 16 k-points) to 11 min (160 atoms, 24 k-points) on 16 vCPUs (AMD EPYC), summing to 88 min.", "r²SCAN relaxation in a fixed cell, with its SCF unconverged, 2 runs (160 atoms, 8 k-points, spin-polarised): 61 min and 3.3 h (1 step) on 16 vCPUs (AMD EPYC).", "r²SCAN relaxation in a fixed cell, out of memory (160 atoms, 8 k-points, spin-polarised): 13 s on 32 vCPUs (AMD EPYC).", "Together these used 117 vCPU-hours.", "Its runs, timed or not, include those on the perfect crystal."]}}